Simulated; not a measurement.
{"series": "Paramagnetic Mo as an interstitial, at the charge +2, with S = 1", "what_changes": "the host or the site, and with them perhaps the atom that holds the spin", "about": "These values are gathered from the members' own records, and the series may have further members that aren't given here. A pair of members is compared in the methods that have both. The methods disagree on it if two put it in opposite orders, each by more than any stated margin, and it's otherwise too close to tell if one is within that margin. Signs are counted likewise. A percentage is null where the mean size is within the margin. Agreement between methods doesn't show that they're right.", "quantities": [{"quantity": "the isotropic hyperfine coupling of ⁹⁵Mo, in MHz", "methods_and_checks": ["These are calculated by DFT in VASP, in HSE06, a dielectric-dependent PBE0, r²SCAN and PBEsol, all at HSE06's static structure, with no spin–orbit coupling. Even in the hybrids, a small isotropic part can be off by tens of per cent or more for that reason, as each record's tests on radicals show. Each cell has one k-point. For the same spin density a coupling goes as 1/S. Against measured couplings, HSE06's median error in size was 7% for nuclei other than transition-metal guests' own, which passed our check, and 39% for those, which missed it: d³ and d⁵ ions were too small, and the d⁷ and d⁸ ions of Co, Ni and Cu too large."], "members": [{"member": "Mo_i(+2) in 4H-SiC", "note": "another state is close", "HSE06": 53.1, "DD-PBE0": 48.1, "r²SCAN": 49.3, "PBEsol": 32.9}, {"member": "Mo_i(+2) in monoclinic HfO₂", "note": "another state is close", "HSE06": 65.8, "DD-PBE0": 65.7, "r²SCAN": 65.2}, {"member": "Mo_i(+2) in wurtzite GaN", "HSE06": 77.6, "DD-PBE0": 74.7, "r²SCAN": 74.3, "PBEsol": 51.9}, {"member": "Mo_i(+2) in zinc-blende GaAs", "HSE06": 57.9, "DD-PBE0": 46.4, "r²SCAN": 52.0}, {"member": "Mo_i(+2) in α-Al₂O₃", "HSE06": 103.0, "DD-PBE0": 113.0, "r²SCAN": 109.0, "PBEsol": 72.7}]}, {"quantity": "the net spin in the space that is nearer to the guest than to any other atom, in electrons", "methods_and_checks": ["These are calculated by DFT in VASP, in HSE06, a dielectric-dependent PBE0, r²SCAN and PBEsol, all at HSE06's static structure, with no spin–orbit coupling. Even in the hybrids, a small isotropic part can be off by tens of per cent or more for that reason, as each record's tests on radicals show. Each cell has one k-point. For the same spin density a coupling goes as 1/S. Against measured couplings, HSE06's median error in size was 7% for nuclei other than transition-metal guests' own, which passed our check, and 39% for those, which missed it: d³ and d⁵ ions were too small, and the d⁷ and d⁸ ions of Co, Ni and Cu too large."], "members": [{"member": "Mo_i(+2) in 4H-SiC", "note": "another state is close", "HSE06": 1.088, "DD-PBE0": 1.036, "r²SCAN": 1.035, "PBEsol": 0.907}, {"member": "Mo_i(+2) in monoclinic HfO₂", "note": "another state is close", "HSE06": 1.559, "DD-PBE0": 1.547, "r²SCAN": 1.532, "PBEsol": 1.426}, {"member": "Mo_i(+2) in wurtzite GaN", "HSE06": 1.47, "DD-PBE0": 1.445, "r²SCAN": 1.444, "PBEsol": 1.334}, {"member": "Mo_i(+2) in zinc-blende GaAs", "HSE06": 1.583, "DD-PBE0": 1.446, "r²SCAN": 1.505, "PBEsol": 1.292}, {"member": "Mo_i(+2) in α-Al₂O₃", "HSE06": 1.54, "DD-PBE0": 1.554, "r²SCAN": 1.53, "PBEsol": 1.455}], "agreement": {"margin": 0.02, "all methods": {"on_each_member's_sign": {"agree": 5, "disagree": 0}, "on_each_pair's_order": {"agree": 6, "disagree": 3, "too_close_to_tell": 1}}, "DD-PBE0 against HSE06": {"on_each_member's_sign": {"agree": 5, "disagree": 0}, "on_each_pair's_order": {"agree": 6, "disagree": 2, "too_close_to_tell": 2}, "mean_difference": -0.0424, "mean_absolute_difference_as_percent_of_the_mean_size": 3.3, "mean_absolute_difference_in_changes_between_members_as_percent_of_their_mean_size": 31.7}, "r²SCAN against HSE06": {"on_each_member's_sign": {"agree": 5, "disagree": 0}, "on_each_pair's_order": {"agree": 7, "disagree": 2, "too_close_to_tell": 1}, "mean_difference": -0.0388, "mean_absolute_difference_as_percent_of_the_mean_size": 2.7, "mean_absolute_difference_in_changes_between_members_as_percent_of_their_mean_size": 15.1}, "PBEsol against HSE06": {"on_each_member's_sign": {"agree": 5, "disagree": 0}, "on_each_pair's_order": {"agree": 6, "disagree": 3, "too_close_to_tell": 1}, "mean_difference": -0.165, "mean_absolute_difference_as_percent_of_the_mean_size": 11.4, "mean_absolute_difference_in_changes_between_members_as_percent_of_their_mean_size": 42.6}}}]}